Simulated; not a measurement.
{"material": "R-3m Bi₃Se₄(0001) on R3m MoS₂(0001)", "family": "metals on semiconductors and insulators", "design": {"substrate": "MoS2 R3m", "film": "Bi3Se4", "fit": 1}, "method": "One abrupt interface between two stoichiometric slabs in vacuum, at 0 K, with the film strained to the substrate. Each crystal was relaxed beforehand in r²SCAN+rVV10 in VASP. The learned potential PET-MAD ranked its faces and endings, and with D3 chose the arrangement, and but for a ferromagnet set the film's thinning and inner displacements and each slab's far face, which DFT holds as they are. r²SCAN+rVV10 in our DFT code (PAW, 480 eV, dipole correction) relaxed up to 6 Å on each side of the interface, and the same atoms of each slab alone, for up to three pairs of endings. The values are those of the pair with the highest work of separation less what its two cuts cost in the potential. Band edges are those of the unstrained bulk crystals in HSE06, plus any spin–orbit shift from r²SCAN in VASP, lined up by the atoms' potentials in each slab's middle, and followed to the interface along any field there.", "check_against_measurements": {"summary": "The barriers were compared with published measurements on 249 pairs, whatever face was measured and with a pair's two barriers related by its measured gap, and were 0.45 eV off for electrons and 0.53 for holes (root mean square), with the largest misses on wide gaps. Their differences between two substrates under one metal beat predicting none, though for electrons only narrowly without the gaps of over 5 eV, but those between two metals on one substrate didn't: they were 0.44 eV off against 0.38, though 70% of those measured at 0.2 eV or more had the right sign. The works were compared with those of 62 pairs, mostly from liquid drops on ceramics or glass and then raised by 28% (the median by which the solid metals' calculated surface energies exceed their liquids' measured surface tensions), and were 0.76 J/m² too high on average, most of all on nitrides, SiC and diamond, and their differences were worse than predicting none (1.04 against 0.54 J/m²). The dipole is unchecked. Where two metals' barriers were calculated to differ by 0.65 eV or more, the measured difference was typically a third of that, so a ranking of metals is the calculation's, and may not hold in real contacts. The 25 electron barriers that were calculated at 0.6 eV or less, with 1.5 eV or more for holes, were 0.5 eV too low on average. About a fifth of the library was added after this comparison: most of its magnets, ordered alloys and semimetals, every crystal of over 24 atoms, and those with Pr, Nd or a noble gas. Eleven electron barriers with those metals, seven of them Cr's, were then 0.77 eV off, or 0.43 without Cr on BN, which was 2.2 eV too low. Three more were stopped unfinished.", "properties": {"electron barrier": {"bar": "missed, with an error in a change of substrate of 0.63 eV, against a bar of 0.40 and 1.31 for predicting no change", "least_change_taken_as_resolved": "0.65 eV"}, "hole barrier": {"bar": "missed, with an error in a change of substrate of 0.80 eV, against a bar of 0.40 and 1.71 for predicting no change", "least_change_taken_as_resolved": "0.8 eV"}}, "failed": {"a barrier's change between two metals on one substrate": "an error of 0.44 eV, against a bar of 0.40 and 0.38 for predicting no change", "work of separation": "an error in a change of 1.04 J/m², against a bar of 0.45 and 0.54 for predicting no change"}}, "known_limit": "Against measurements of liquid metals on crystals with a gap, this method's works of separation did worse than predicting no change. They are those of ideal, clean faces, and can be many times the measured ones, above all on diamond, SiC and nitrides. Our DFT code often warns that a k-mesh, which is shifted off Γ, lacks the crystal's symmetry. For 107 bulk crystals with that warning, the HSE06 gaps were within 0.1 eV of VASP's. Its effect on the slabs is untested.", "warnings": ["Nothing tests whether the two crystals would react, or whether this interface could be grown. Other faces, endings or oxygen contents can give very different values."], "substrate": {"formula": "MoS2", "space_group": "R3m", "lattice_lengths_A": [3.178, 3.178, 18.608], "face": "(0001)", "cells_in_the_ending": 1, "outer_planes_before_relaxing": "S, Mo at 1.6 Å", "hse06_gap_eV": 1.41, "spin_orbit_coupling_included": true, "bare_ionisation_energy_eV": 5.74, "bare_electron_affinity_eV": 4.33}, "film": {"formula": "Bi3Se4", "space_group": "R-3m", "lattice_lengths_A": [4.327, 4.327, 37.874], "face": "(0001)", "cells_in_the_ending": 1, "outer_planes_before_relaxing": "Se, Bi at 1.4 Å", "bare_work_function_eV": 4.51}, "fit": "4 cells of Bi₃Se₄(0001) on 7 of MoS₂(0001), with [2-1-10] along [41-50], in 61.2 Å² and 112 atoms; the film is strained by −2.9% and −2.9% in the plane and +4.7% along its normal", "values": {"electron_barrier_eV": 0.38, "hole_barrier_eV": 1.03, "work_of_separation_J_per_m2": 0.27, "shortest_distance_across_A": 3.41, "interface_dipole_eV": -0.2}, "standard_errors": {}, "definitions": {"electron_barrier_eV": "The substrate's conduction edge less the Fermi level.", "hole_barrier_eV": "The Fermi level less the substrate's valence edge.", "work_of_separation_J_per_m2": "The energy to part the interface into two relaxed slabs, with the film still strained.", "shortest_distance_across_A": "The shortest distance between an atom of the substrate and one of the film.", "interface_dipole_eV": "How far joining raises the film's levels against the substrate's, from where a common vacuum level puts them."}, "search": ["the learned potential PET-MAD, with D3's dispersion, relaxed 32 placings, and has a work of separation of 0.31 J/m² for this one", "MoS₂ ends, before relaxing and in one cell of its face, in S, Mo at 1.6 Å", "Bi₃Se₄ ends, before relaxing and in one cell of its face, in Se, Bi at 1.4 Å"], "other_endings": [], "bonding": "shortest distance across 3.41 Å (Se–S, the film's atom first); contacts within 1.17 times their covalent radii and 0.7 Å of both atoms' shortest: none", "structure": {"cell_A": [[-1.589, 8.256, 0.0], [-6.355, -5.504, 0.0], [0.0, 0.0, 50.4]], "symbols": "S Mo S S Mo S S Mo S S Mo S S Mo S S Mo S S Mo S S Mo S S Mo S S Mo S S Mo S S Mo S S Mo S S Mo S S Mo S S Mo S S Mo S S Mo S S Mo S S Mo S S Mo S S Mo S S Mo S S Mo S S Mo S S Mo S S Mo S S Mo S Se Bi Se Bi Se Bi Se Se Bi Se Bi Se Bi Se Se Bi Se Bi Se Bi Se Se Bi Se Bi Se Bi Se", "substrate_atoms": 84, "positions_from_the_learned_potential_A": [[-3.18, -1.83, 7.55], [-3.18, 0.01, 9.11], [-3.18, -1.82, 10.66], [-4.77, -2.75, 13.7], [-4.77, -0.92, 15.25], [-4.77, -2.75, 16.81], [-4.77, -0.92, 19.9], [-3.18, -1.83, 21.45], [-4.77, -0.92, 23.01], [-3.18, -1.85, 26.04], [-3.17, -0.02, 27.59], [-3.17, -1.85, 29.16], [-4.77, 0.93, 7.55], [-4.77, 2.76, 9.11], [-4.77, 0.93, 10.66], [-6.36, 0.0, 13.7], [-6.36, 1.83, 15.25], [-6.36, 0.0, 16.81], [-6.36, 1.83, 19.9], [-4.77, 0.92, 21.45], [-6.36, 1.83, 23.01], [-4.76, 0.9, 26.04], [-4.77, 2.73, 27.59], [-4.75, 0.9, 29.15], [-1.59, 0.93, 7.55], [-1.59, 2.76, 9.11], [-1.59, 0.93, 10.66], [-3.18, 0.0, 13.7], [-3.18, 1.83, 15.25], [-3.18, 0.0, 16.81], [-3.18, 1.83, 19.9], [-1.59, 0.92, 21.45], [-3.18, 1.83, 23.01], [-1.58, 0.9, 26.03], [-1.59, 2.74, 27.58], [-1.58, 0.92, 29.13], [-3.18, 3.68, 7.55], [-3.18, 5.51, 9.11], [-3.18, 3.68, 10.66], [-4.77, 2.75, 13.7], [-4.77, 4.59, 15.25], [-4.77, 2.75, 16.81], [-4.77, 4.59, 19.9], [-3.18, 3.67, 21.45], [-4.77, 4.59, 23.01], [-3.18, 3.66, 26.03], [-3.18, 5.49, 27.59], [-3.18, 3.64, 29.13], [-6.36, 3.68, 7.55], [-4.77, -2.74, 9.11], [-6.36, 3.68, 10.66], [-0.0, 0.0, 13.7], [-6.36, -3.67, 15.25], [-7.94, 2.75, 16.81], [-6.36, -3.67, 19.9], [-6.36, 3.67, 21.45], [-6.36, -3.67, 23.01], [-6.35, 3.66, 26.04], [-4.76, -2.77, 27.6], [-6.35, 3.65, 29.16], [-6.36, -1.83, 7.55], [-6.36, 0.01, 9.11], [-6.36, -1.82, 10.66], [-1.59, 2.75, 13.7], [-1.59, 4.59, 15.25], [-1.59, 2.75, 16.81], [-1.59, 4.59, 19.9], [-6.36, -1.83, 21.45], [-1.59, 4.59, 23.01], [-6.35, -1.85, 26.04], [-6.35, -0.02, 27.6], [-6.36, -1.85, 29.15], [-1.59, 6.43, 7.55], [-0.0, 0.01, 9.11], [-1.59, 6.43, 10.66], [-3.18, 5.5, 13.7], [-1.59, -0.92, 15.25], [-3.18, 5.5, 16.81], [-1.59, -0.92, 19.9], [-1.59, 6.42, 21.45], [-1.59, -0.92, 23.01], [-1.59, 6.41, 26.04], [-7.94, 2.74, 27.59], [-1.59, 6.41, 29.16], [-1.97, 0.17, 42.85], [-2.76, -2.12, 41.36], [-1.96, 6.59, 39.31], [-2.75, 4.3, 37.59], [-2.76, -2.12, 35.9], [-1.96, 6.61, 33.87], [-2.73, 4.35, 32.37], [-5.94, 1.55, 42.85], [-6.73, -0.74, 41.36], [-4.34, -0.29, 39.31], [-5.14, -2.58, 37.59], [-6.73, -0.75, 35.89], [-4.36, -0.28, 33.83], [-5.12, -2.59, 32.35], [-2.76, 4.3, 42.85], [-3.55, 2.01, 41.36], [-1.17, 2.47, 39.31], [-1.96, 0.17, 37.59], [-3.54, 2.0, 35.89], [-1.16, 2.47, 33.81], [-1.98, 0.15, 32.37], [-5.14, -2.58, 42.85], [-5.94, -4.87, 41.36], [-5.14, 3.84, 39.31], [-5.93, 1.55, 37.59], [-5.92, -4.85, 35.89], [-5.12, 3.85, 33.83], [-5.96, 1.57, 32.36]], "relaxed_positions_A": [[-3.18, -1.83, 7.55], [-3.18, 0.01, 9.11], [-3.18, -1.82, 10.66], [-4.77, -2.75, 13.7], [-4.77, -0.92, 15.25], [-4.77, -2.75, 16.81], [-4.77, -0.92, 19.9], [-3.18, -1.83, 21.45], [-4.77, -0.92, 23.01], [-3.18, -1.85, 26.06], [-3.17, -0.01, 27.6], [-3.17, -1.85, 29.17], [-4.77, 0.93, 7.55], [-4.77, 2.76, 9.11], [-4.77, 0.93, 10.66], [-6.36, 0.0, 13.7], [-6.36, 1.83, 15.25], [-6.36, 0.0, 16.81], [-6.36, 1.83, 19.9], [-4.77, 0.92, 21.45], [-6.36, 1.83, 23.01], [-4.76, 0.9, 26.05], [-4.77, 2.74, 27.6], [-4.76, 0.9, 29.16], [-1.59, 0.93, 7.55], [-1.59, 2.76, 9.11], [-1.59, 0.93, 10.66], [-3.18, 0.0, 13.7], [-3.18, 1.83, 15.25], [-3.18, 0.0, 16.81], [-3.18, 1.83, 19.9], [-1.59, 0.92, 21.45], [-3.18, 1.83, 23.01], [-1.58, 0.9, 26.05], [-1.59, 2.74, 27.59], [-1.58, 0.92, 29.15], [-3.18, 3.68, 7.55], [-3.18, 5.51, 9.11], [-3.18, 3.68, 10.66], [-4.77, 2.75, 13.7], [-4.77, 4.59, 15.25], [-4.77, 2.75, 16.81], [-4.77, 4.59, 19.9], [-3.18, 3.67, 21.45], [-4.77, 4.59, 23.01], [-3.18, 3.66, 26.05], [-3.18, 5.49, 27.61], [-3.18, 3.65, 29.14], [-6.36, 3.68, 7.55], [-4.77, -2.74, 9.11], [-6.36, 3.68, 10.66], [0.0, 0.0, 13.7], [-6.36, -3.67, 15.25], [-7.94, 2.75, 16.81], [-6.36, -3.67, 19.9], [-6.36, 3.67, 21.45], [-6.36, -3.67, 23.01], [-6.36, 3.66, 26.06], [-4.77, -2.76, 27.61], [-6.35, 3.65, 29.17], [-6.36, -1.83, 7.55], [-6.36, 0.01, 9.11], [-6.36, -1.82, 10.66], [-1.59, 2.75, 13.7], [-1.59, 4.59, 15.25], [-1.59, 2.75, 16.81], [-1.59, 4.59, 19.9], [-6.36, -1.83, 21.45], [-1.59, 4.59, 23.01], [-6.35, -1.84, 26.05], [-6.35, -0.01, 27.61], [-6.36, -1.84, 29.16], [-1.59, 6.43, 7.55], [-0.0, 0.01, 9.11], [-1.59, 6.43, 10.66], [-3.18, 5.5, 13.7], [-1.59, -0.92, 15.25], [-3.18, 5.5, 16.81], [-1.59, -0.92, 19.9], [-1.59, 6.42, 21.45], [-1.59, -0.92, 23.01], [-1.59, 6.41, 26.06], [-7.94, 2.74, 27.61], [-1.59, 6.41, 29.17], [-1.94, 0.27, 42.86], [-2.73, -2.02, 41.38], [-1.93, 6.69, 39.32], [-2.73, 4.4, 37.61], [-2.76, -2.12, 35.91], [-1.94, 6.66, 33.91], [-2.74, 4.29, 32.46], [-5.91, 1.65, 42.86], [-6.7, -0.64, 41.38], [-4.32, -0.19, 39.32], [-5.11, -2.48, 37.61], [-6.74, -0.76, 35.9], [-4.33, -0.23, 33.89], [-5.14, -2.65, 32.42], [-2.73, 4.4, 42.86], [-3.53, 2.11, 41.38], [-1.14, 2.57, 39.32], [-1.93, 0.27, 37.61], [-3.55, 2.0, 35.91], [-1.14, 2.53, 33.88], [-2.0, 0.08, 32.43], [-5.12, -2.48, 42.86], [-5.91, -4.77, 41.38], [-5.11, 3.94, 39.32], [-5.9, 1.65, 37.61], [-5.92, -4.85, 35.93], [-5.12, 3.9, 33.89], [-5.97, 1.5, 32.43]], "largest_force_eV_per_A": 0.024}, "run_times": ["structure search with the learned potential PET-MAD and D3 (112 atoms): 97 s on 16 vCPUs (Intel Xeon).", "r²SCAN+rVV10 potentials and edges of a bulk crystal in our DFT code (3 atoms): 9 s on 16 vCPUs (AMD EPYC).", "HSE06 band edges of a bulk crystal in our DFT code (3 atoms): 17 s on 16 vCPUs (AMD EPYC).", "r²SCAN+rVV10 relaxation of a slab in our DFT code, 3 runs (28 to 112 atoms): 27 to 190 s each on 16 vCPUs (AMD EPYC, Intel Xeon).", "r²SCAN+rVV10 single point of a slab in our DFT code (112 atoms): 257 s on 60 vCPUs (Intel Xeon).", "r²SCAN+rVV10 single point of a slab in our DFT code, 2 runs (28 to 84 atoms): 116 to 186 s each on 16 vCPUs (AMD EPYC, Intel Xeon)."]}